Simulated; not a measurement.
{"formula": "Y3MnGaS7", "space_group": "P6_3", "property": "effective masses", "method": {"name": "r²SCAN without spin–orbit coupling or phonons, as the bare bands' conductivity masses, averaged over each edge's carriers at 300 K", "program": "The DFT code and BoltzTraP2 26.3.1", "known_error": "We have no test on magnets, whose masses depend strongly on the functional."}, "notes": ["A carrier's mass is the harmonic mean over directions.", "The distance to the next band is the least at one k-point, among the states within 0.1 eV of the edge.", "The moments are held in their order, which a real crystal may have lost at 300 K. Another order, even of nearly the same energy, can halve or double a heavy mass.", "Coordinates of k are in the reciprocal axes of the conventional cell.", "The remaining notes are on the crystal's structure and ground state.", "r²SCAN can choose the wrong magnetic order, or give one to a crystal that really has none."], "caution": "The crystal's structure or ground state is in some doubt; see the notes after the results.", "values": {"electron_mass_mₑ": 2.1, "electron_masses_by_direction_mₑ": {"in the ab plane": 3.5, "along c": 1.2}, "electron_density_of_states_mass_mₑ": 2.9, "effective_density_of_conduction_states_at_300_K_per_cm3": 1.2e+20, "conduction_bottom_at": "near k = (0.33, 0.33, 0.42)", "distance_to_the_next_conduction_band_of_its_spin_eV": 0.01, "hole_mass_mₑ": 2.6, "hole_masses_by_direction_mₑ": {"in the ab plane": 2.8, "along c": 2.2}, "hole_density_of_states_mass_mₑ": 4.0, "effective_density_of_valence_states_at_300_K_per_cm3": 2e+20, "valence_top_at": "near k = (0, 0, 0.48)", "distance_to_the_next_valence_band_of_its_spin_eV": 0.0}, "structure": {"cell": {"a": 9.693, "c": 6.147}, "sites": [["Y", "6c", 0.1516, 0.3794, 0], ["Mn", "2a", 0, 0, 0.3211], ["Ga", "2b", "1/3", "2/3", 0.4251], ["S", "2b", "1/3", "2/3", 0.7907], ["S", "6c", 0.0912, 0.5724, 0.2658], ["S", "6c", 0.1044, 0.2425, 0.587]], "relaxed_in": "r²SCAN", "starting_structure": "a guess, made by putting other elements into another crystal's structure, and relaxing or resizing it with learned potentials"}, "ground_state": {"method": "r²SCAN", "program": "dft", "energy_above_hull_meV_per_atom": 12, "magnetic_order": "antiferromagnetic"}, "notes_on_the_results": {"notes": ["The conduction band comes within 0.02 eV of its bottom at a point near k = (0.31, 0.35, 0.42) too.", "The remaining notes are on the crystal's structure and ground state.", "Without a U, the gap in r²SCAN of a compound with moments on an open d shell can be several times too narrow."]}, "run_times": {"this_property": ["r²SCAN single point with band energies, 6 runs (24 atoms, 96 k-points, spin-polarised): from 33 s (bands at 2 k-points) to 4.0 min (bands at 320 k-points) on 16 vCPUs (AMD EPYC), summing to 15 min.", "BoltzTraP2, band interpolation and Boltzmann transport (24 atoms, 10 bands, 481 irreducible k-points): 4 s on 4 vCPUs (Intel Xeon).", "Together these used 4.0 vCPU-hours."]}}